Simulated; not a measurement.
{"formula": "FrCeCdTe3", "space_group": "Cmcm", "property": "effective masses", "method": {"name": "r²SCAN+rVV10 without spin–orbit coupling or phonons, as the bare bands' conductivity masses, averaged over each edge's carriers at 300 K", "program": "The DFT code and BoltzTraP2 26.3.1"}, "notes": ["A carrier's mass is the harmonic mean over directions.", "The distance to the next band is the least at one k-point, among the states within 0.1 eV of the edge.", "Spin–orbit coupling on its heavy atoms can change the masses markedly.", "Spin–orbit coupling splits a degenerate valence top, and can make the holes' density-of-states mass lighter.", "The moments are held in their order, which a real crystal may have lost at 300 K. Another order, even of nearly the same energy, can halve or double a heavy mass.", "Values are capped at 50 mₑ. A heavier mass is only rough, and the interpolation's noise can make it far too light.", "The remaining notes are on the crystal's structure and ground state.", "Nearly all the compounds of Fr from which the hull is built are copies of like elements' compounds, so a missing competing phase is likelier than usual.", "r²SCAN leaves the 4f electron of trivalent Ce at the Fermi level, which can make an insulator a metal. A partly filled 4f shell has several states in r²SCAN, and a calculation can end in one that is up to 0.1 eV per atom above the lowest.", "r²SCAN+rVV10 can choose the wrong magnetic order, or give one to a crystal that really has none."], "caution": "Some of these results are doubtful; see the notes after them.", "values": {"electron_mass_mₑ": 19, "electron_masses_by_direction_mₑ": {"along a": 11, "along c": 19, "along b": "over 50"}, "electron_density_of_states_mass_mₑ": 23, "effective_density_of_conduction_states_at_300_K_per_cm3": 2.7e+21, "distance_to_the_next_conduction_band_of_its_spin_eV": 0.0, "hole_mass_mₑ": "over 50", "hole_masses_by_direction_mₑ": {"along a": "over 50", "along c": "over 50", "along b": "over 50"}, "hole_density_of_states_mass_mₑ": 28, "effective_density_of_valence_states_at_300_K_per_cm3": 3.7e+21, "distance_to_the_next_valence_band_of_its_spin_eV": 0.0}, "structure": {"cell": {"a": 4.634, "b": 16.964, "c": 12.109}, "sites": [["Fr", "4c", 0, 0.2542, 0.25], ["Ce", "4a", 0, 0, 0], ["Cd", "4c", 0, 0.5401, 0.25], ["Te", "4c", 0, 0.9377, 0.25], ["Te", "8f", 0, 0.3741, 0.5519]], "relaxed_in": "r²SCAN+rVV10", "starting_structure": "a guess, made by putting other elements into another crystal's structure, with its cell estimated from like compounds, by learned potentials and a fit to DFT's volumes"}, "ground_state": {"method": "r²SCAN+rVV10", "program": "dft", "energy_above_hull_meV_per_atom": 0, "magnetic_order": "antiferromagnetic"}, "notes_on_the_results": {"notes": ["Electrons: 10.7 mₑ along a, 18.6 along c and 140 along b, with a harmonic mean of 19.4. Their density-of-states mass, with all bands and valleys, is 22.6 mₑ. Two bands of one spin meet at the edge, to within 5 meV.", "Holes: 800 mₑ along a, 1900 along c and 7900 along b, with a harmonic mean of 1600. Their density-of-states mass, with all bands and valleys, is 27.9 mₑ. Two bands of one spin meet at the edge, to within 5 meV.", "The gap of these bands, 1.07 eV, is well under HSE06's, 2.44, so their edges may be other states than the real ones, or have other shapes.", "The conduction band may be cerium's 4f, which r²SCAN misplaces.", "The magnetic cell is twice as large as the crystal's primitive cell. That folds the bands, so the next band can be the same one, brought from another wavevector.", "The interpolation failed our checks on a uniform k-mesh of 60 points, so these masses are from one of 168, with any finer points near the band edges.", "The remaining notes are on the crystal's structure and ground state.", "Beside the open 4f shell of trivalent Ce, the gap in r²SCAN+rVV10 usually opens at the 4f levels, and one of this size was typically a third of HSE06's in our tests."], "on_the_method": {"known_error": "We have no test on magnets or on bands as narrow as its electrons' and holes', whose masses depend strongly on the functional, and whose real carriers often hop as small polarons."}}, "run_times": {"this_property": ["r²SCAN+rVV10 single point with band energies, 13 runs (24 atoms, 48 k-points, spin-polarised): from 3.3 min (bands at 14 k-points) to 27 min (bands at 337 k-points) on 16 vCPUs, summing to 2.8 h.", "BoltzTraP2, band interpolation and Boltzmann transport, 2 runs (24 atoms, 18 bands): 5 s (133 irreducible k-points) and 7 s (1,063 irreducible k-points) on 4 vCPUs (AMD EPYC).", "Together these used 46 vCPU-hours."]}}